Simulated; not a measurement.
{"formula": "LiCrP2S6", "space_group": "C2/c", "property": "Bader charges", "method": {"name": "r²SCAN+rVV10, with Bader's analysis of the density", "program": "our DFT code", "known_error": "In our tests on over 100 crystals, our DFT code's and VASP's mean charges of an element differed by 0.01 e in the median, and by about 0.3 e at most, in perchlorates, where our DFT code's match a calculation with all the electrons."}, "notes": ["A Bader charge is not an oxidation state: in a salt it's usually smaller, and in an alloy it also counts how the atoms share the space.", "Our own script averages the atoms' charges, and gives any maximum of the density on a bond between two like atoms of a non-metal or metalloid to those atoms.", "The remaining notes are on the crystal's structure and ground state.", "Without a U, the gap in r²SCAN+rVV10 of a compound with moments on an open d shell can be several times too narrow.", "r²SCAN+rVV10 can choose the wrong magnetic order, or give one to a crystal that really has none."], "structure": {"cell": {"a": 6.778, "b": 10.339, "c": 11.69, "beta": 94.69}, "sites": [["Li", "4e", 0, 0.1508, 0.25], ["Cr", "4e", 0, 0.5126, 0.25], ["P", "8f", 0.1492, 0.1638, 0.7188], ["S", "8f", 0.149, 0.3309, 0.6274], ["S", "8f", 0.1559, 0.3453, 0.1396], ["S", "8f", 0.1947, 0.0043, 0.6241]], "relaxed_in": "r²SCAN+rVV10", "starting_structure": "a guess, made by putting other elements into another crystal's structure, and relaxing or resizing it with learned potentials"}, "values": {"mean_charges_e": {"Li": 0.9, "Cr": 1.41, "P": 1.27, "S": -0.81}, "mean_basin_volumes_Å3": {"Li": 3.7, "Cr": 9.8, "P": 10.8, "S": 28.2}}, "ground_state": {"method": "r²SCAN+rVV10", "program": "our DFT code", "energy_above_hull_meV_per_atom": 0, "magnetic_order": "antiferromagnetic"}, "run_times": {"this_property": ["Our DFT code, r²SCAN+rVV10 single point with Bader charges (40 atoms, 64 k-points, spin-polarised): 2.5 min on 16 vCPUs (Intel Xeon)."]}}